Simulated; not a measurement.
{"film": "amorphous In–Ga–Zn oxide (In:Ga:Zn = 10:1:1)", "defect": "one H in an oxygen vacancy", "series": "Single H atoms in oxygen vacancies in amorphous In–Ga–Zn oxide (In:Ga:Zn = 10:1:1), from site to site", "method": "Plane-wave PAW DFT in our DFT code, at the one k-point (¼, ¼, ¼) and at the film's own fixed lattice. r²SCAN found the structures, with the middle of a smooth cutoff at 330 eV in the searches and then at 540 eV. HSE06, DD-PBE0 and HISS are single points at those structures, at 510 eV. DD-PBE0 has 1/ε∞ = 0.25 of exact exchange, by the film's calculated ε∞, and HISS is a double range-separated hybrid. An even number of electrons was relaxed without spin, and then tested for a lower magnetic state in r²SCAN, but in the hybrids only at saddles with a narrow gap. \"HSE06, relaxed\" is no single point, but has each structure converged again in HSE06. At each charge DFT relaxed starting structures about the site, and for a full shell that stayed there a learned potential proposed more. The lowest form at the site was taken, which needn't be the lowest in the cell. Where hops were searched, it then settled, step by step, into any lower minimum that it reaches with its electrons kept, either over less than 0.2 eV or, if that minimum is no hop away, by a way no higher than its lowest hop. Values are for the settled form unless they say otherwise. Only forms with the H on metal were searched, and a hydroxyl beside trapped electrons may lie lower. Further electrons count as the defect's if a metal within 4.2 Å of the H has a good share of them, so their trap may be a new bond beside it. Some starts at −1 moved metals or an O by 1 to 3 Å to make room for one, and how fast such a form arises is unknown. The learned potential followed up only the first round of those starts, and only where that gave a new or lower form. A hop moves an O or H by over 1.5 Å to another site, or changes what an H is bonded to. It keeps any trapped electrons at every minimum and saddle on its way, and in r²SCAN has a barrier back of at least 0.15 eV. Its barrier is r²SCAN's highest saddle over the start, with no zero-point energy or correction for images. Where it has several, those within 0.1 eV of that one were tested too, and some lower ones, as where its prefactor is large. Its rate adds the waiting time over any of them that lengthens the wait by a quarter or more in some method. An untested one may still be the slowest. A rate is along that one way, and counts no time in any minimum but the start. A hop's end may fall further. A single hop may be undone, so these aren't the activation energies of diffusion. Climbing-image nudged elastic bands (NEBs) ran towards the likeliest neighbouring minima. A saddle was sought at each hump, and any that converged was relaxed down both sides, until saddles, or NEBs with no hump, joined the two ends, or a few rounds had run. The lowest hops found are given, with each sort of end in turn. Rates are from harmonic transition-state theory with quantum modes and no thermal expansion, times Skodje and Truhlar's tunnelling factor for a parabolic barrier. A prefactor is one saddle's rate divided by exp(−barrier/kT), so it includes the zero-point energy, which the barrier leaves out. Every method's rate has r²SCAN's prefactor, in which any other mode within 15 cm⁻¹ of zero counts as 15. The modes are the whole cell's, at the lower cutoff. Structures and charges are r²SCAN's. In, Ga and Zn count as bonded to O within 2.65, 2.35 and 2.5 Å, and to H within 2.45, 2.2 and 2.25. A bond to O is broken or made if it passes that by 0.15 Å on both sides. Coordinates are in Å from the O, the vacant site, the H or the middle of two H.", "film's_making": "The film is modelled by 7 cubic, periodic and stoichiometric cells of 177 atoms, with no surface and no hydrogen of their own. A learned potential cooled each from a melt, at 30 K/ps from 1,900 to 700 K, at no pressure. Most compositions were cooled more slowly, but those like this one then tend to crystallise. 1 more of this film's cells was dropped for beginning to crystallise. r²SCAN relaxed the cells to zero pressure, though a cube keeps a shear stress of about 1 GPa, and aged them: it put a vacancy (neutral, and +2) or a proton at each O, or a hydride beside each metal atom, relaxed, undid that and relaxed again, and kept any form that was over 0.04 eV lower with no O–O or metal–metal bond. A wider search can still find lower ones. A sputtered or ALD film isn't made so, and its structure may differ.", "known_errors": "At 34 sites r²SCAN's search was repeated with twice the effort and another seed. Of their 50 lowest barriers, 37 stayed within 0.05 eV. The rest moved by a median of 24%, and three several-fold, mostly as the defect began in another form. At the full cutoff and with opposite finite differences, 12 hops' r²SCAN prefactors moved by 0.08 of a decade (root mean square; 20%), but the harmonic approximation itself wasn't tested. Converged again in cells eight times as large, in r²SCAN at the lower cutoff, 61 barriers moved by 0.10 eV (root mean square; 12% of their mean), and most where the defect rearranges the film widely. Nine more had saddles whose filled level lay over r²SCAN's conduction edge or within 0.3 eV of it, and at least four of those ionised. Even with their electrons kept at the defect, the nine fell by 25% on average (17% in HSE06 at those structures), and two by over 75%. At the same structures, 31 r²SCAN barriers differed in VASP by 0.05 eV (root mean square; 6%). Against the RPA at the same structures, 36 barriers of defects with H were on average 12% lower in r²SCAN, and 7 to 8% in HSE06 and DD-PBE0, while HISS's scattered by 12%. For 24 of bare vacancies, the root mean square difference was 5% in HSE06 and DD-PBE0, 10% in r²SCAN and 14% in HISS.", "lab_check": "We found no measured barrier or rate that is known to be this defect's, so these values are unchecked. Models of films' anneals and transistors' drift that were built on like calculations have missed their tests against measurements.", "cell": {"atoms": "In60 Ga6 Zn6 O105", "side_Å": 13.31, "film's_density_g/cm³": 6.57}, "site": "cell 6, site 79 (In4), an O that was chosen at random, apart from its cell's others", "charges": [{"charge": "+1", "start": {"vacant_O_site_in_the_perfect_film": {"its_metals_(and_how_many_O_each_has)": "In at 2.11 Å (4 O), In at 2.16 Å (5 O), In at 2.30 Å (5 O), In at 2.42 Å (6 O)", "Bader_charge_e": -1.27, "electron's_potential_energy_over_the_mean_at_O_eV": -0.52}, "hydrogen_is": "H on metal", "hydrogen": [{"nearest_O_Å": 2.559, "its_metals": "In at 1.73 Å (3 O)", "Bader_charge_e": -0.31}]}, "search": "36 relaxations at neighbouring places, 33 NEBs and 40 saddles", "hops": [{"hop": "from H on metal to a hydroxyl", "saddles_on_the_way": 1, "H_moves_Å": [1.43], "film's_change": {"furthest_move": "In by 0.51 Å", "move_over_0.5_Å": "1 In", "bonds_broken": "2 In–O", "bonds_made": "2 In–O"}, "saddle": {"its_unstable_mode_moves_most": "H", "hydrogen": [{"nearest_O_Å": 1.521, "its_metals": "In at 1.90 Å (3 O)", "Bader_charge_e": 0.03}], "atoms_within_3.5_Å_of_the_moving_H_xyz": "H 0.00 0.00 0.00; O 1.44 -0.42 0.24; In -1.63 0.42 -0.88; O 0.84 -1.22 -2.25; In 0.05 -2.59 -0.91; Ga 2.38 -0.40 -1.53; O -1.03 -2.72 0.89; In 2.48 1.22 1.37; O 0.84 0.77 2.98; O 0.76 2.19 -2.53; O -1.60 0.31 -3.03; In 2.55 -1.94 1.29", "imaginary_wavenumber_cm⁻¹": 948}, "end": {"hydrogen_is": "a hydroxyl", "hydrogen": [{"nearest_O_Å": 0.977, "next_O_Å": 2.74, "between_those_O_Å": 2.93, "nearest_O's_metals": "Ga at 2.15 Å (5 O), In at 2.18 Å (6 O), In at 2.27 Å (6 O)", "Bader_charge_e": 0.56}], "trapped_electrons": {"of_the_highest_filled_level": "In with 3 O has 30% (and gains 0.82 e)"}}, "end_over_the_start_eV": {"r²SCAN": -0.57, "HSE06": -0.6, "DD-PBE0": -0.58, "HISS": -0.42, "HSE06, relaxed": -0.61}, "barrier_eV": {"r²SCAN": 0.34, "HSE06": 0.39, "DD-PBE0": 0.4, "HISS": 0.56, "HSE06, relaxed": 0.4}, "barrier's_range_across_methods": {"eV": 0.22, "percent_of_their_mean": 52}, "zero-point_change_eV": -0.07, "rates": {"100 °C": {"prefactor_THz": 140.0, "log10_of_the_rate_per_second": {"r²SCAN": 9.5, "HSE06": 8.8, "DD-PBE0": 8.7, "HISS": 6.5, "HSE06, relaxed": 8.8}, "range_in_decades": 3.0, "H's_rate_over_D's": 2.5}, "250 °C": {"prefactor_THz": 63.0, "log10_of_the_rate_per_second": {"r²SCAN": 10.5, "HSE06": 10.0, "DD-PBE0": 9.9, "HISS": 8.4, "HSE06, relaxed": 10.0}, "range_in_decades": 2.1, "H's_rate_over_D's": 1.9}, "400 °C": {"prefactor_THz": 45.0, "log10_of_the_rate_per_second": {"r²SCAN": 11.1, "HSE06": 10.7, "DD-PBE0": 10.6, "HISS": 9.4, "HSE06, relaxed": 10.7}, "range_in_decades": 1.6, "H's_rate_over_D's": 1.7}}}, {"hop": "from H on metal to a hydroxyl", "saddles_on_the_way": 1, "H_moves_Å": [2.04], "film's_change": {"furthest_move": "O by 0.37 Å"}, "saddle": {"its_unstable_mode_moves_most": "H", "hydrogen": [{"nearest_O_Å": 1.499, "its_metals": "In at 1.90 Å (3 O)", "Bader_charge_e": 0.03}], "atoms_within_3.5_Å_of_the_moving_H_xyz": "H 0.00 0.00 0.00; O 0.05 -1.42 0.48; In -0.60 1.23 -1.32; In 1.22 -1.66 -1.34; O 2.68 0.33 -0.23; O -2.56 0.61 -0.73; In -1.87 -2.25 -0.28; O -0.78 -2.08 -1.99; In 0.52 -2.09 2.39; In -0.19 1.69 2.78; O -0.51 -0.45 3.29; O 1.96 -0.32 -2.72", "imaginary_wavenumber_cm⁻¹": 1058}, "end": {"hydrogen_is": "a hydroxyl", "hydrogen": [{"nearest_O_Å": 0.977, "next_O_Å": 2.71, "between_those_O_Å": 2.97, "nearest_O's_metals": "In at 2.14 Å (5 O), In at 2.28 Å (6 O), In at 2.33 Å (5 O)", "Bader_charge_e": 0.55}], "trapped_electrons": {"of_the_highest_filled_level": "In with 3 O has 30% (and gains 0.79 e)"}}, "end_over_the_start_eV": {"r²SCAN": -0.22, "HSE06": -0.23, "DD-PBE0": -0.2, "HISS": 0.01, "HSE06, relaxed": -0.23}, "barrier_eV": {"r²SCAN": 0.71, "HSE06": 0.77, "DD-PBE0": 0.78, "HISS": 0.97, "HSE06, relaxed": 0.76}, "barrier's_range_across_methods": {"eV": 0.26, "percent_of_their_mean": 33}, "zero-point_change_eV": -0.05, "rates": {"100 °C": {"prefactor_THz": 51.0, "log10_of_the_rate_per_second": {"r²SCAN": 4.1, "HSE06": 3.4, "DD-PBE0": 3.2, "HISS": 0.6, "HSE06, relaxed": 3.4}, "range_in_decades": 3.5, "H's_rate_over_D's": 2.7}, "250 °C": {"prefactor_THz": 23.0, "log10_of_the_rate_per_second": {"r²SCAN": 6.5, "HSE06": 6.0, "DD-PBE0": 5.9, "HISS": 4.0, "HSE06, relaxed": 6.0}, "range_in_decades": 2.5, "H's_rate_over_D's": 1.9}, "400 °C": {"prefactor_THz": 17.0, "log10_of_the_rate_per_second": {"r²SCAN": 7.9, "HSE06": 7.5, "DD-PBE0": 7.4, "HISS": 6.0, "HSE06, relaxed": 7.5}, "range_in_decades": 2.0, "H's_rate_over_D's": 1.7}}, "notes": ["At the end, in r²SCAN, the highest filled level lies over the conduction edge or within 0.3 eV of it, so in a larger cell the band may take its electrons."]}, {"hop": "H moves among the metals", "saddles_on_the_way": 3, "H_moves_Å": [1.67], "film's_change": {"furthest_move": "O by 2.62 Å", "move_over_0.5_Å": "12 O and 3 In", "bonds_broken": "11 In–O and 1 Zn–O", "bonds_made": "8 In–O"}, "saddle": {"its_unstable_mode_moves_most": "O", "hydrogen": [{"nearest_O_Å": 2.203, "its_metals": "In at 1.70 Å (3 O)", "Bader_charge_e": -0.29}], "moving_O's_metals": "In at 1.99 Å (5 O), In at 2.06 Å (5 O)", "atoms_within_3.5_Å_of_the_moving_O_xyz": "O 0.00 0.00 0.00; In -1.07 -1.06 1.31; In 1.49 -0.05 -1.42; H -0.60 -1.59 -2.02; In 1.89 0.80 1.73; O 2.34 1.45 -0.11; O -2.28 1.63 0.42; O 0.38 1.95 -2.08; In -1.70 1.75 -1.53; O 0.89 -0.85 2.63; O 0.40 1.99 2.68; O 1.51 -2.22 -2.02", "imaginary_wavenumber_cm⁻¹": 106}, "end": {"hydrogen_is": "H on metal", "hydrogen": [{"nearest_O_Å": 2.47, "its_metals": "In at 1.73 Å (4 O), In at 1.94 Å (6 O)", "Bader_charge_e": -0.37}]}, "end_over_the_start_eV": {"r²SCAN": 0.39, "HSE06": 0.36, "DD-PBE0": 0.37, "HISS": 0.32, "HSE06, relaxed": 0.33}, "barrier_eV": {"r²SCAN": 1.01, "HSE06": 0.9, "DD-PBE0": 0.91, "HISS": 0.8, "HSE06, relaxed": 0.89}, "barrier's_range_across_methods": {"eV": 0.21, "percent_of_their_mean": 24}, "zero-point_change_eV": 0.03, "rates": {"100 °C": {"prefactor_THz": 3.0, "log10_of_the_rate_per_second": {"r²SCAN": -1.2, "HSE06": 0.4, "DD-PBE0": 0.2, "HISS": 1.7, "HSE06, relaxed": 0.4}, "range_in_decades": 2.9, "H's_rate_over_D's": 1.0}, "250 °C": {"prefactor_THz": 4.1, "log10_of_the_rate_per_second": {"r²SCAN": 2.9, "HSE06": 4.0, "DD-PBE0": 3.9, "HISS": 4.9, "HSE06, relaxed": 4.0}, "range_in_decades": 2.0, "H's_rate_over_D's": 1.0}, "400 °C": {"prefactor_THz": 4.7, "log10_of_the_rate_per_second": {"r²SCAN": 5.1, "HSE06": 6.0, "DD-PBE0": 5.9, "HISS": 6.7, "HSE06, relaxed": 6.0}, "range_in_decades": 1.6, "H's_rate_over_D's": 1.0}}}], "notes": ["The search also has a saddle that r²SCAN converged from a structure to which HSE06 had carried a higher one."]}], "note_on_the_runs": "A run of rough relaxations has up to four, with the time of all and the steps of the longest.", "run_times": ["rough r²SCAN relaxations of a search, in our DFT code, 9 runs (177 atoms): 243 to 500 s each on 8 vCPUs (AMD EPYC, Intel Xeon).", "rough r²SCAN bands, with their saddles and descents, in our DFT code, 33 runs (177 atoms): 140 to 2,051 s each on 8 vCPUs (AMD EPYC, Intel Xeon).", "r²SCAN saddle search and single point, in our DFT code, 4 runs (177 atoms): 246 to 458 s each on 8 vCPUs (AMD EPYC, AMD EPYC 9755).", "HSE06 saddle search and single point, in our DFT code, 2 runs (177 atoms): 2,752 to 4,404 s each on 16 vCPUs (Intel Xeon).", "a rough r²SCAN saddle and its descents, in our DFT code (177 atoms): 3,463 s on 4 vCPUs (Intel Xeon).", "single points in HSE06, DD-PBE0, HISS, with the search for lower states, in our DFT code, 5 runs (177 atoms): 760 to 2,919 s each on 16 vCPUs (AMD EPYC, Intel Xeon).", "r²SCAN relaxation and single point, in our DFT code, 3 runs (177 atoms): 181 to 192 s each on 8 vCPUs (AMD EPYC).", "HSE06 relaxation and single point, in our DFT code, 3 runs (177 atoms): 439 to 1,394 s each on 16 vCPUs (AMD EPYC, Intel Xeon).", "the whole cell's rough r²SCAN force constants, by finite differences, in our DFT code, 3 runs (177 atoms): 24,464 to 32,337 s each on 4 vCPUs (Intel Xeon).", "HSE06 saddle search and single point, in our DFT code, 2 runs (177 atoms): 33 to 36 s each on one H100.", "single points in HSE06, DD-PBE0, HISS, with the search for lower states, in our DFT code (177 atoms): 40 s on one H100.", "the whole cell's rough r²SCAN force constants, by finite differences, in our DFT code (177 atoms): 222 s on one H100."]}